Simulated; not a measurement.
{"formula": "Zr6AsCl15", "space_group": "Im-3m", "property": "effective masses", "method": {"name": "r²SCAN without spin–orbit coupling or phonons, as the bare bands' conductivity masses, averaged over each edge's carriers at 300 K", "program": "The DFT code and BoltzTraP2 26.3.1", "known_error": "In our tests against HSE06 with spin–orbit coupling, r²SCAN's mean masses were 8% off for the electrons of 12 semiconductors and 13% off for the holes of nine, which were mostly too light."}, "notes": ["The distance to the next band is the least at one k-point, among the states within 0.1 eV of the edge.", "Coordinates of k are in the reciprocal axes of the conventional cell.", "The remaining notes are on the crystal's structure and ground state.", "The gap of a halide in r²SCAN is typically 25 to 35% too narrow, by our tests."], "structure": {"cell": {"a": 10.272}, "sites": [["Zr", "12e", 0.2438, 0, 0], ["As", "2a", 0, 0, 0], ["Cl", "6b", 0, 0.5, 0.5], ["Cl", "24h", 0, 0.2494, 0.2494]], "relaxed_in": "r²SCAN", "starting_structure": "a guess, made by putting other elements into another crystal's structure, and relaxing or resizing it with learned potentials"}, "values": {"electron_mass_mₑ": 1.2, "electron_density_of_states_mass_mₑ": 5.6, "effective_density_of_conduction_states_at_300_K_per_cm3": 3.3e+20, "conduction_bottom_at": "N", "distance_to_the_next_conduction_band_eV": 0.0, "hole_mass_mₑ": 2.1, "hole_density_of_states_mass_mₑ": 7.5, "effective_density_of_valence_states_at_300_K_per_cm3": 5.1e+20, "valence_top_at": "near k = (0.46, 0.46, 0.46)", "distance_to_the_next_valence_band_eV": 0.0}, "ground_state": {"method": "r²SCAN", "program": "dft", "energy_above_hull_meV_per_atom": 0, "magnetic_order": "none"}, "run_times": {"this_property": ["r²SCAN single point with band energies (22 atoms, 3×3×3 k-mesh, bands at 10 k-points): 17 s on 4 vCPUs (Intel Xeon).", "r²SCAN single point with band energies, 5 runs (22 atoms, 3×3×3 k-mesh): from 10 s (bands at 132 k-points) to 47 s (bands at 320 k-points) on 16 vCPUs, summing to 2.5 min.", "BoltzTraP2, band interpolation and Boltzmann transport (22 atoms, 12 bands, 351 irreducible k-points): 9 s on 4 vCPUs (Intel Xeon).", "Together these used 43 vCPU-minutes."]}}